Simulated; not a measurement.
{"material": "F-43m ErAuSn(110) on I4/mmm Sr₂TiO₄(001)", "family": "junctions of semiconductors and insulators", "design": {"substrate": "Sr2TiO4", "film": "ErAuSn", "fit": 1}, "method": "One abrupt interface between two stoichiometric slabs in vacuum, at 0 K, with the film strained to the substrate. Indices are on the axes of each space group's standard setting. Each crystal was relaxed beforehand in r²SCAN+rVV10 in VASP. The learned potential PET-MAD ranked its faces and endings, and with D3 chose the arrangement, and but for magnetic metals and some other magnets set the film's thinning and inner displacements and each slab's far face, which DFT holds as they are. r²SCAN+rVV10 in our DFT code (PAW, 480 eV, dipole correction) relaxed up to 6 Å on each side of the interface, and the same atoms of each slab alone, for up to three pairs of endings. The values are those of the pair with the highest work of separation less the cost of its two cuts, which is the potential's less what the bare slabs gain in DFT. Band edges are those of the unstrained bulk crystals in HSE06, plus any spin–orbit shift from r²SCAN in VASP, lined up by the atoms' potentials in each slab's middle, and followed to the interface along any field there.", "check_against_measurements": {"summary": "The valence offsets were compared with published measurements on 103 pairs, whatever face was measured, and the conduction offsets on 40, many of them derived from measured gaps. They were 0.91 and 0.93 eV off (root mean square). Half of the valence offsets were within 0.38 eV, but 19 missed by over 1 eV, and the worst by 3.9 eV. Sorted afterwards, those with a face that is said to be made neutral by a partly filled plane, or with a warning of a field, did no better than predicting no change, and those with a gap of over 6 eV were about 1.2 eV off. The work and the dipole are unchecked. About a fifth of the library was added after this comparison: most of its magnets, ordered alloys and semimetals, every crystal of over 24 atoms, and those with Pr, Nd or a noble gas.", "properties": {"valence offset": {"bar": "missed, with a mean error in a change of 0.92 eV, against a bar of 0.35 and 1.76 for predicting no change", "least_change_taken_as_resolved": "0.95 eV"}, "conduction offset": {"bar": "missed, with a mean error in a change of 0.70 eV, against a bar of 0.35 and 1.42 for predicting no change", "least_change_taken_as_resolved": "0.95 eV"}}}, "known_limit": "Where our DFT code holds a lanthanide's 4f shell in the core, it uses pslibrary's PAW files with an added f projector. That projector was set by agreement with VASP, so a repeat in VASP isn't wholly independent. Our DFT code often warns that a k-mesh, which is shifted off Γ, lacks the crystal's symmetry. For 107 bulk crystals with that warning, the HSE06 gaps were within 0.1 eV of VASP's. Its effect on the slabs is untested.", "warnings": ["The 4f electrons of Er are held in the core, as for a trivalent atom, by pslibrary's PAW files with an added f projector that was set by agreement with VASP.", "Nothing tests how far the two crystals would react in time, or whether this interface could be grown. Other faces, endings or oxygen contents can give very different values."], "caution": "Some of these results are doubtful; see the notes after them.", "substrate": {"formula": "Sr2TiO4", "space_group": "I4/mmm", "lattice_lengths_A": [3.881, 3.881, 12.579], "face": "(001)", "cells_in_the_ending": 1, "outer_planes_before_relaxing": "SrO, TiO₂ at 2.0 Å", "on_the_relaxed_bare_face": "each element's outermost atom lies at a depth of 0.0 Å for O, 0.2 Å for Sr and 1.9 Å for Ti", "hse06_gap_eV": 3.53, "r2scan_rvv10_gap_without_spin_orbit_coupling_eV": 2.43, "spin_orbit_coupling_included": true, "bare_ionisation_energy_eV": 4.86, "bare_electron_affinity_eV": 1.32}, "film": {"formula": "ErAuSn", "space_group": "F-43m", "lattice_lengths_A": [6.618, 6.618, 6.618], "face": "(110)", "cells_in_the_ending": 1, "outer_planes_before_relaxing": "ErAuSn, ErAuSn at 2.3 Å", "on_the_relaxed_bare_face": "each element's outermost atom lies at a depth of 0.0 Å for Sn, 0.3 Å for Er and 0.3 Å for Au", "note": "The lattice lengths are the unstrained crystal's, and the bare levels the strained film's.", "hse06_gap_eV": 0.03, "r2scan_rvv10_gap_without_spin_orbit_coupling_eV": 0.1, "spin_orbit_coupling_included": true, "bare_ionisation_energy_eV": 3.97, "bare_electron_affinity_eV": 3.94}, "fit": "3 cells of ErAuSn(110) on 6 of Sr₂TiO₄(001), with [1-1-2] along [010], in 90.4 Å² and 216 atoms; the film is strained by +1.6% and −4.2% in the plane and +1.4% along its normal", "values": {"valence_offset_eV": 3.78, "conduction_offset_eV": 0.27, "work_of_separation_J_per_m2": 1.2, "shortest_distance_across_A": 2.08, "interface_dipole_eV": 2.89, "alignment": "a broken gap (type III), with the lower conduction edge in Sr₂TiO₄ and the higher valence edge in ErAuSn"}, "standard_errors": {"valence_offset_eV": 0.2, "conduction_offset_eV": 0.2, "interface_dipole_eV": 0.2}, "definitions": {"valence_offset_eV": "The film's valence edge less the substrate's.", "conduction_offset_eV": "The film's conduction edge less the substrate's.", "work_of_separation_J_per_m2": "The energy to part the interface into two relaxed slabs, with the film still strained.", "shortest_distance_across_A": "The shortest distance between an atom of the substrate and one of the film.", "interface_dipole_eV": "How far joining raises the film's levels against the substrate's, from where a common vacuum level puts them.", "standard_errors": "Rough allowances for tied endings, a field in a slab, charge in r²SCAN's bands or a semimetal's gap on the k-mesh. They aren't statistical, and leave out the method's own error."}, "search": ["the learned potential PET-MAD, with D3's dispersion, relaxed 32 placings, and has a work of separation of 1.12 J/m² for this one", "Sr₂TiO₄ ends, before relaxing and in one cell of its face, in SrO, TiO₂ at 2.0 Å", "ErAuSn ends, before relaxing and in one cell of its face, in ErAuSn, ErAuSn at 2.3 Å", "the potential has no spin, and was given Y in place of Er"], "other_endings": [], "bonding": "shortest distance across 2.08 Å (Er–O, the film's atom first); contacts within 1.17 times their covalent radii and 0.7 Å of both atoms' shortest: Er–O 3.3 per nm² at 2.08–2.14 Å, Sn–Sr 4.4 per nm² at 3.25–3.72 Å, Au–Sr 4.4 per nm² at 3.31–3.78 Å", "structure": {"cell_A": [[7.763, 0.0, 0.0], [0.0, 11.644, 0.0], [0.0, 0.0, 56.0]], "symbols": "O Sr Ti O O Sr O O Sr Ti O O Sr O O Sr Ti O O Sr O O Sr Ti O O Sr O O Sr Ti O O Sr O O Sr Ti O O Sr O O Sr Ti O O Sr O O Sr Ti O O Sr O O Sr Ti O O Sr O O Sr Ti O O Sr O O Sr Ti O O Sr O O Sr Ti O O Sr O O Sr Ti O O Sr O O Sr Ti O O Sr O O Sr Ti O O Sr O O Sr Ti O O Sr O O Sr Ti O O Sr O O Sr Ti O O Sr O Er Au Sn Er Au Sn Er Au Sn Er Au Sn Er Au Sn Er Au Sn Er Au Sn Er Au Sn Er Au Sn Er Au Sn Er Au Sn Er Au Sn Er Au Sn Er Au Sn Er Au Sn Er Au Sn Er Au Sn Er Au Sn Er Au Sn Er Au Sn Er Au Sn Er Au Sn Er Au Sn Er Au Sn Er Au Sn Er Au Sn Er Au Sn Er Au Sn Er Au Sn Er Au Sn", "substrate_atoms": 126, "positions_from_the_learned_potential_A": [[7.76, 11.64, 7.41], [1.95, 1.95, 7.57], [0.0, 0.0, 9.35], [1.94, 0.0, 9.36], [7.76, 1.94, 9.36], [1.94, 1.94, 11.21], [7.76, 0.0, 11.36], [1.94, 1.94, 13.67], [0.0, 0.0, 13.83], [1.94, 1.94, 15.66], [0.0, 1.94, 15.66], [1.94, 0.0, 15.66], [0.0, 0.0, 17.49], [1.94, 1.94, 17.65], [7.74, 0.01, 20.0], [1.91, 1.91, 20.12], [0.0, 11.64, 21.9], [1.91, 11.64, 21.98], [7.76, 1.9, 22.02], [1.92, 1.93, 23.84], [3.28, 3.88, 24.65], [7.76, 3.88, 7.41], [1.95, 5.83, 7.57], [0.0, 3.89, 9.35], [1.94, 3.88, 9.36], [7.76, 5.82, 9.36], [1.94, 5.82, 11.21], [7.76, 3.88, 11.36], [1.94, 5.82, 13.67], [0.0, 3.88, 13.83], [1.94, 5.82, 15.66], [0.0, 5.82, 15.66], [1.94, 3.88, 15.66], [0.0, 3.88, 17.49], [1.94, 5.82, 17.65], [7.69, 3.84, 19.96], [1.84, 5.85, 20.11], [7.76, 3.87, 22.03], [1.96, 3.88, 21.9], [0.01, 5.82, 21.93], [1.88, 5.82, 23.88], [4.38, 7.71, 24.44], [7.76, 7.76, 7.41], [1.95, 9.71, 7.57], [0.0, 7.77, 9.35], [1.94, 7.76, 9.36], [7.76, 9.7, 9.36], [1.94, 9.71, 11.21], [7.76, 7.76, 11.36], [1.94, 9.7, 13.67], [0.0, 7.76, 13.83], [1.94, 9.7, 15.66], [0.0, 9.7, 15.66], [1.94, 7.76, 15.66], [0.0, 7.76, 17.49], [1.94, 9.7, 17.65], [0.1, 7.79, 19.95], [1.94, 9.7, 20.13], [0.02, 7.77, 22.04], [2.01, 7.76, 22.11], [0.01, 9.74, 21.98], [1.97, 9.72, 23.86], [3.83, 0.04, 23.84], [3.87, 11.64, 7.41], [5.83, 1.95, 7.57], [3.88, 0.0, 9.35], [5.82, 0.0, 9.36], [3.88, 1.94, 9.36], [5.82, 1.94, 11.21], [3.88, 0.0, 11.36], [5.82, 1.94, 13.67], [3.88, 0.0, 13.83], [5.82, 1.94, 15.66], [3.88, 1.94, 15.66], [5.82, 0.0, 15.66], [3.88, 0.0, 17.49], [5.82, 1.94, 17.65], [3.89, 0.0, 19.98], [5.84, 1.92, 20.13], [3.88, 0.0, 22.03], [5.85, 0.01, 22.03], [3.87, 2.01, 22.0], [5.8, 1.93, 23.87], [0.03, 3.88, 23.84], [3.87, 3.88, 7.41], [5.83, 5.83, 7.57], [3.88, 3.89, 9.35], [5.82, 3.88, 9.36], [3.88, 5.82, 9.36], [5.82, 5.82, 11.21], [3.88, 3.88, 11.36], [5.82, 5.82, 13.67], [3.88, 3.88, 13.83], [5.82, 5.82, 15.66], [3.88, 5.82, 15.66], [5.82, 3.88, 15.66], [3.88, 3.88, 17.49], [5.82, 5.82, 17.65], [3.93, 3.95, 19.96], [5.94, 5.82, 20.11], [3.86, 3.9, 21.77], [5.75, 3.87, 22.09], [3.88, 5.8, 22.15], [5.91, 5.81, 23.81], [7.7, 7.81, 23.84], [3.87, 7.76, 7.41], [5.83, 9.71, 7.57], [3.88, 7.77, 9.35], [5.82, 7.76, 9.36], [3.88, 9.7, 9.36], [5.82, 9.71, 11.21], [3.88, 7.76, 11.36], [5.82, 9.7, 13.67], [3.88, 7.76, 13.83], [5.82, 9.7, 15.66], [3.88, 9.7, 15.66], [5.82, 7.76, 15.66], [3.88, 7.76, 17.49], [5.82, 9.7, 17.65], [3.83, 7.69, 20.01], [5.85, 9.72, 20.12], [3.92, 7.73, 21.85], [5.82, 7.74, 21.88], [3.91, 9.65, 22.02], [5.84, 9.7, 23.81], [0.02, 11.61, 24.29], [3.65, 11.6, 48.38], [0.89, 10.68, 48.41], [0.91, 1.84, 48.59], [7.57, 11.61, 46.02], [4.93, 10.6, 45.99], [2.32, 9.61, 46.0], [3.66, 11.62, 43.59], [1.03, 10.62, 43.59], [1.01, 1.87, 43.59], [7.54, 11.62, 41.22], [4.91, 10.62, 41.22], [2.3, 9.63, 41.22], [3.66, 11.62, 38.85], [1.03, 10.62, 38.85], [1.01, 1.87, 38.85], [7.54, 11.62, 36.48], [4.91, 10.62, 36.48], [2.3, 9.63, 36.48], [3.66, 11.62, 34.11], [1.03, 10.62, 34.11], [1.01, 1.87, 34.1], [7.54, 11.62, 31.73], [4.91, 10.62, 31.74], [2.3, 9.63, 31.73], [3.64, 11.6, 29.36], [0.95, 10.68, 29.3], [1.04, 1.86, 29.28], [7.69, 11.58, 26.48], [4.95, 10.6, 26.98], [2.32, 9.62, 27.1], [6.24, 3.84, 48.38], [3.48, 2.91, 48.41], [3.5, 5.72, 48.59], [2.39, 3.85, 46.02], [7.51, 2.84, 45.99], [4.9, 1.85, 46.0], [6.24, 3.86, 43.59], [3.61, 2.85, 43.59], [3.6, 5.75, 43.59], [2.36, 3.86, 41.22], [7.49, 2.85, 41.22], [4.89, 1.87, 41.22], [6.24, 3.86, 38.85], [3.61, 2.85, 38.85], [3.6, 5.75, 38.85], [2.36, 3.86, 36.48], [7.49, 2.85, 36.48], [4.89, 1.87, 36.48], [6.24, 3.86, 34.11], [3.61, 2.85, 34.11], [3.6, 5.75, 34.1], [2.36, 3.86, 31.73], [7.49, 2.85, 31.74], [4.89, 1.87, 31.73], [6.29, 3.89, 29.32], [3.63, 2.87, 29.35], [3.6, 5.75, 29.32], [2.73, 3.88, 26.68], [7.63, 2.9, 26.95], [5.07, 1.73, 27.13], [1.06, 7.72, 48.38], [6.06, 6.8, 48.41], [6.09, 9.61, 48.59], [4.98, 7.73, 46.02], [2.34, 6.72, 45.99], [7.49, 5.73, 46.0], [1.07, 7.74, 43.59], [6.2, 6.73, 43.59], [6.19, 9.63, 43.59], [4.95, 7.74, 41.22], [2.32, 6.73, 41.22], [7.48, 5.75, 41.22], [1.07, 7.74, 38.85], [6.2, 6.73, 38.85], [6.19, 9.63, 38.85], [4.95, 7.74, 36.48], [2.32, 6.73, 36.48], [7.48, 5.75, 36.48], [1.07, 7.74, 34.11], [6.2, 6.73, 34.11], [6.19, 9.63, 34.1], [4.95, 7.74, 31.73], [2.32, 6.73, 31.74], [7.48, 5.75, 31.73], [1.01, 7.77, 29.4], [6.14, 6.79, 29.25], [6.18, 9.61, 29.29], [4.77, 7.71, 26.54], [2.13, 6.76, 27.06], [7.38, 5.7, 26.91]], "relaxed_positions_A": [[7.76, 11.64, 7.41], [1.95, 1.95, 7.57], [0.0, 0.0, 9.35], [1.94, 0.0, 9.36], [7.76, 1.94, 9.36], [1.94, 1.94, 11.21], [7.76, 0.0, 11.36], [1.94, 1.94, 13.67], [0.0, 0.0, 13.83], [1.94, 1.94, 15.66], [0.0, 1.94, 15.66], [1.94, 0.0, 15.66], [0.0, 0.0, 17.49], [1.94, 1.94, 17.65], [7.74, 0.01, 19.96], [1.91, 1.92, 20.13], [-0.01, 11.64, 21.85], [1.89, 11.63, 21.97], [7.75, 1.9, 21.99], [1.9, 1.92, 23.85], [3.25, 3.89, 24.64], [7.76, 3.88, 7.41], [1.95, 5.83, 7.57], [0.0, 3.89, 9.35], [1.94, 3.88, 9.36], [7.76, 5.82, 9.36], [1.94, 5.82, 11.21], [7.76, 3.88, 11.36], [1.94, 5.82, 13.67], [0.0, 3.88, 13.83], [1.94, 5.82, 15.66], [0.0, 5.82, 15.66], [1.94, 3.88, 15.66], [0.0, 3.88, 17.49], [1.94, 5.82, 17.65], [7.67, 3.85, 19.94], [1.82, 5.84, 20.12], [7.75, 3.87, 22.03], [1.94, 3.88, 21.9], [-0.01, 5.82, 21.93], [1.86, 5.84, 23.89], [4.39, 7.72, 24.53], [7.76, 7.76, 7.41], [1.95, 9.71, 7.57], [0.0, 7.77, 9.35], [1.94, 7.76, 9.36], [7.76, 9.7, 9.36], [1.94, 9.71, 11.21], [7.76, 7.76, 11.36], [1.94, 9.7, 13.67], [0.0, 7.76, 13.83], [1.94, 9.7, 15.66], [0.0, 9.7, 15.66], [1.94, 7.76, 15.66], [0.0, 7.76, 17.49], [1.94, 9.7, 17.65], [0.07, 7.79, 19.94], [1.93, 9.7, 20.14], [0.0, 7.77, 22.03], [2.0, 7.76, 22.07], [-0.01, 9.74, 21.97], [1.95, 9.72, 23.85], [3.83, 0.01, 23.83], [3.87, 11.64, 7.41], [5.83, 1.95, 7.57], [3.88, 0.0, 9.35], [5.82, 0.0, 9.36], [3.88, 1.94, 9.36], [5.82, 1.94, 11.21], [3.88, 0.0, 11.36], [5.82, 1.94, 13.67], [3.88, 0.0, 13.83], [5.82, 1.94, 15.66], [3.88, 1.94, 15.66], [5.82, 0.0, 15.66], [3.88, 0.0, 17.49], [5.82, 1.94, 17.65], [3.87, 0.0, 19.96], [5.82, 1.94, 20.14], [3.87, 0.0, 22.03], [5.84, 0.01, 22.0], [3.85, 2.0, 22.0], [5.8, 1.92, 23.88], [-0.0, 3.86, 23.84], [3.87, 3.88, 7.41], [5.83, 5.83, 7.57], [3.88, 3.89, 9.35], [5.82, 3.88, 9.36], [3.88, 5.82, 9.36], [5.82, 5.82, 11.21], [3.88, 3.88, 11.36], [5.82, 5.82, 13.67], [3.88, 3.88, 13.83], [5.82, 5.82, 15.66], [3.88, 5.82, 15.66], [5.82, 3.88, 15.66], [3.88, 3.88, 17.49], [5.82, 5.82, 17.65], [3.9, 3.95, 19.96], [5.93, 5.81, 20.12], [3.84, 3.9, 21.78], [5.73, 3.88, 22.07], [3.86, 5.81, 22.14], [5.87, 5.82, 23.83], [7.72, 7.82, 23.83], [3.87, 7.76, 7.41], [5.83, 9.71, 7.57], [3.88, 7.77, 9.35], [5.82, 7.76, 9.36], [3.88, 9.7, 9.36], [5.82, 9.71, 11.21], [3.88, 7.76, 11.36], [5.82, 9.7, 13.67], [3.88, 7.76, 13.83], [5.82, 9.7, 15.66], [3.88, 9.7, 15.66], [5.82, 7.76, 15.66], [3.88, 7.76, 17.49], [5.82, 9.7, 17.65], [3.83, 7.69, 19.97], [5.83, 9.72, 20.13], [3.9, 7.74, 21.81], [5.8, 7.74, 21.89], [3.89, 9.64, 22.0], [5.83, 9.71, 23.84], [-0.01, 11.63, 24.36], [3.68, 11.62, 48.3], [0.92, 10.7, 48.33], [0.95, 1.87, 48.51], [7.6, 11.64, 45.94], [4.96, 10.63, 45.91], [2.35, 9.63, 45.92], [3.69, 11.64, 43.51], [1.06, 10.64, 43.51], [1.04, 1.9, 43.51], [7.57, 11.64, 41.14], [4.94, 10.64, 41.14], [2.34, 9.66, 41.14], [3.69, 11.64, 38.77], [1.06, 10.64, 38.77], [1.04, 1.9, 38.76], [7.57, 11.64, 36.39], [4.94, 10.64, 36.4], [2.34, 9.66, 36.39], [3.69, 11.64, 34.02], [1.06, 10.64, 34.02], [1.04, 1.9, 34.02], [7.57, 11.64, 31.65], [4.94, 10.64, 31.65], [2.34, 9.66, 31.65], [3.7, 11.63, 29.29], [1.03, 10.68, 29.3], [1.12, 1.85, 29.26], [7.7, 11.59, 26.49], [5.03, 10.58, 26.99], [2.35, 9.65, 27.07], [6.27, 3.86, 48.3], [3.51, 2.94, 48.33], [3.54, 5.75, 48.51], [2.43, 3.88, 45.94], [7.55, 2.87, 45.91], [4.94, 1.87, 45.92], [6.28, 3.88, 43.51], [3.65, 2.88, 43.51], [3.63, 5.78, 43.51], [2.4, 3.88, 41.14], [7.53, 2.88, 41.14], [4.93, 1.9, 41.14], [6.28, 3.88, 38.77], [3.65, 2.88, 38.77], [3.63, 5.78, 38.76], [2.4, 3.88, 36.39], [7.53, 2.88, 36.4], [4.93, 1.9, 36.39], [6.28, 3.88, 34.02], [3.65, 2.88, 34.02], [3.63, 5.78, 34.02], [2.4, 3.88, 31.65], [7.53, 2.88, 31.65], [4.93, 1.9, 31.65], [6.35, 3.89, 29.25], [3.69, 2.89, 29.33], [3.67, 5.74, 29.29], [2.77, 3.85, 26.66], [7.73, 2.87, 26.96], [5.11, 1.76, 27.12], [1.1, 7.74, 48.3], [6.1, 6.82, 48.33], [6.12, 9.63, 48.51], [5.01, 7.76, 45.94], [2.37, 6.75, 45.91], [7.53, 5.75, 45.92], [1.1, 7.76, 43.51], [6.24, 6.76, 43.51], [6.22, 9.66, 43.51], [4.98, 7.76, 41.14], [2.35, 6.76, 41.14], [7.51, 5.78, 41.14], [1.1, 7.76, 38.77], [6.24, 6.76, 38.77], [6.22, 9.66, 38.76], [4.98, 7.76, 36.39], [2.35, 6.76, 36.4], [7.51, 5.78, 36.39], [1.1, 7.76, 34.02], [6.24, 6.76, 34.02], [6.22, 9.66, 34.02], [4.98, 7.76, 31.65], [2.35, 6.76, 31.65], [7.51, 5.78, 31.65], [1.09, 7.77, 29.32], [6.22, 6.79, 29.26], [6.26, 9.6, 29.27], [4.79, 7.72, 26.59], [2.21, 6.69, 27.06], [7.4, 5.71, 26.87]], "largest_force_eV_per_A": 0.021}, "notes_on_the_results": {"warnings": ["The slab of Sr₂TiO₄ carries a field, by which its levels are put 0.26 eV lower at the interface than in its middle. The values are less sure for that.", "r²SCAN all but closes ErAuSn's gap, so its edges are less sure.", "In r²SCAN's narrower gaps the two crystals' bands overlap, so charge that passes between them may make the offsets too small.", "The crystals have begun to react or mix, and the values include that. These atoms have lost at least half of their shortest bonds to their own crystal, and are bonded to the other: 2 O of Sr₂TiO₄ (from Ti to Er)."]}, "run_times": ["structure search with the learned potential PET-MAD and D3 (216 atoms): 357 s on 16 vCPUs (AMD EPYC).", "r²SCAN+rVV10 potentials and edges of a bulk crystal in our DFT code, 2 runs (3 to 7 atoms): 4 to 11 s each on 16 vCPUs (AMD EPYC).", "HSE06 band edges of a bulk crystal in our DFT code (7 atoms): 5 s on 16 vCPUs (AMD EPYC).", "HSE06 band edges of a bulk crystal in our DFT code (3 atoms): 78 s on 16 vCPUs (Intel Xeon).", "r²SCAN+rVV10 relaxation of a slab in our DFT code, 3 runs (90 to 216 atoms): 73 to 1,192 s each on 16 vCPUs (AMD EPYC, Intel Xeon).", "r²SCAN+rVV10 single point of a slab in our DFT code, 3 runs (90 to 216 atoms): 45 to 542 s each on 16 vCPUs (AMD EPYC)."]}